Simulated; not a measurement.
{"formula": "AgMoO3F", "space_group": "P2_1/m", "property": "effective masses", "method": {"name": "r²SCAN without spin–orbit coupling or phonons, as the bare bands' conductivity masses, averaged over each edge's carriers at 300 K", "program": "The DFT code and BoltzTraP2 26.3.1", "known_error": "In our tests against HSE06 with spin–orbit coupling, r²SCAN's mean masses were 8% off for the electrons of 12 semiconductors and 13% off for the holes of nine, which were mostly too light."}, "notes": ["A carrier's mass is the harmonic mean over directions.", "The distance to the next band is the least at one k-point, among the states within 0.1 eV of the edge.", "Coordinates of k are in the reciprocal axes of the conventional cell.", "The remaining notes are on the crystal's structure and ground state.", "r²SCAN puts Cu's and Ag's filled d levels too high, so such a compound's gap is typically 0.8 to 1.5 eV too narrow, and can close."], "caution": "The crystal's structure or ground state is in some doubt; see the notes after the results.", "values": {"electron_mass_mₑ": 1.9, "electron_masses_by_direction_mₑ": {"at 3° from a": 0.92, "along b": 2.5, "at 3° from the normal to the ab plane": 8.5}, "electron_density_of_states_mass_mₑ": 2.4, "effective_density_of_conduction_states_at_300_K_per_cm3": 9.4e+19, "conduction_bottom_at": "zone-boundary point k = (0.5, 0, 0)", "distance_to_the_next_conduction_band_eV": 0.02, "hole_mass_mₑ": 2.2, "hole_masses_by_direction_mₑ": {"along a": 1.2, "along b": 1.9, "normal to the ab plane": 30}, "hole_density_of_states_mass_mₑ": 8.3, "effective_density_of_valence_states_at_300_K_per_cm3": 6e+20, "valence_top_at": "near k = (0.5, 0.06, −0.5)", "distance_to_the_next_valence_band_eV": 0.0}, "structure": {"cell": {"a": 6.751, "b": 3.692, "c": 7.683, "beta": 117.95}, "sites": [["Ag", "2e", 0.0843, 0.25, 0.1806], ["Mo", "2e", 0.4271, 0.25, 0.7841], ["O", "2e", 0.2874, 0.25, 0.5348], ["O", "2e", 0.5695, 0.25, 0.1394], ["O", "2e", 0.7096, 0.25, 0.8331], ["F", "2e", 0.1407, 0.25, 0.8147]], "relaxed_in": "r²SCAN", "starting_structure": "a guess, made by putting other elements into another crystal's structure, and relaxing or resizing it with learned potentials"}, "ground_state": {"method": "r²SCAN", "program": "dft", "energy_above_hull_meV_per_atom": 0, "magnetic_order": "none"}, "notes_on_the_results": {"notes": ["The valence band comes within 0.02 eV of its top at the zone-boundary point k = (0.5, 0, 0) too.", "The remaining notes are on the crystal's structure and ground state.", "The crystal's relaxation moved far from the starting structure."]}, "run_times": {"this_property": ["r²SCAN single point with band energies, 2 runs (12 atoms, 54 k-points): 6 s (bands at 1 k-point) and 14 s (bands at 91 k-points) on 4 vCPUs (AMD EPYC).", "r²SCAN single point with band energies, 4 runs (12 atoms, 54 k-points): from 9 s (bands at 288 k-points) to 13 s (bands at 320 k-points) on 16 vCPUs (AMD EPYC), summing to 41 s.", "BoltzTraP2, band interpolation and Boltzmann transport (12 atoms, 6 bands, 618 irreducible k-points): 11 s on 4 vCPUs (AMD EPYC).", "Together these used 13 vCPU-minutes."]}}